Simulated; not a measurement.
{"material": "Cmcm Sr₂Ta₂O₇(010) on P-3m1 BaMg₂Sb₂(0001)", "family": "junctions of semiconductors and insulators", "design": {"substrate": "BaMg2Sb2", "film": "Sr2Ta2O7", "fit": 1}, "method": "One abrupt interface between two stoichiometric slabs in vacuum, at 0 K, with the film strained to the substrate. Indices are on the axes of each space group's standard setting. Each crystal was relaxed beforehand in r²SCAN+rVV10 in VASP. The learned potential PET-MAD ranked its faces and endings, and with D3 chose the arrangement, and but for magnetic metals and some other magnets set the film's thinning and inner displacements and each slab's far face, which DFT holds as they are. r²SCAN+rVV10 in our DFT code (PAW, 480 eV, dipole correction) relaxed up to 6 Å on each side of the interface, and the same atoms of each slab alone, for up to three pairs of endings. The values are those of the pair with the highest work of separation less the cost of its two cuts, which is the potential's less what the bare slabs gain in DFT. Band edges are those of the unstrained bulk crystals in HSE06, plus any spin–orbit shift from r²SCAN in VASP, lined up by the atoms' potentials in each slab's middle, and followed to the interface along any field there.", "check_against_measurements": {"summary": "The valence offsets were compared with published measurements on 103 pairs, whatever face was measured, and the conduction offsets on 40, many of them derived from measured gaps. They were 0.91 and 0.93 eV off (root mean square). Half of the valence offsets were within 0.38 eV, but 19 missed by over 1 eV, and the worst by 3.9 eV. Sorted afterwards, those with a face that is said to be made neutral by a partly filled plane, or with a warning of a field, did no better than predicting no change, and those with a gap of over 6 eV were about 1.2 eV off. The work and the dipole are unchecked. About a fifth of the library was added after this comparison: most of its magnets, ordered alloys and semimetals, every crystal of over 24 atoms, and those with Pr, Nd or a noble gas.", "properties": {"valence offset": {"bar": "missed, with a mean error in a change of 0.92 eV, against a bar of 0.35 and 1.76 for predicting no change", "least_change_taken_as_resolved": "0.95 eV"}, "conduction offset": {"bar": "missed, with a mean error in a change of 0.70 eV, against a bar of 0.35 and 1.42 for predicting no change", "least_change_taken_as_resolved": "0.95 eV"}}}, "known_limit": "Our DFT code often warns that a k-mesh, which is shifted off Γ, lacks the crystal's symmetry. For 107 bulk crystals with that warning, the HSE06 gaps were within 0.1 eV of VASP's. Its effect on the slabs is untested.", "warnings": ["Nothing tests how far the two crystals would react in time, or whether this interface could be grown. Other faces, endings or oxygen contents can give very different values."], "caution": "Some of these results are doubtful; see the notes after them.", "substrate": {"formula": "BaMg2Sb2", "space_group": "P-3m1", "lattice_lengths_A": [4.776, 4.776, 8.149], "face": "(0001)", "cells_in_the_ending": 1, "outer_planes_before_relaxing": "Mg, Sb at 0.9 Å", "on_the_relaxed_bare_face": "each element's outermost atom lies at a depth of 0.0 Å for Mg, 0.5 Å for Sb and 2.8 Å for Ba", "hse06_gap_eV": 1.17, "r2scan_rvv10_gap_without_spin_orbit_coupling_eV": 1.16, "spin_orbit_coupling_included": true, "bare_ionisation_energy_eV": 4.18, "bare_electron_affinity_eV": 3.01}, "film": {"formula": "Sr2Ta2O7", "space_group": "Cmcm", "lattice_lengths_A": [3.955, 27.185, 5.689], "face": "(010)", "cells_in_the_ending": 1, "outer_planes_before_relaxing": "SrO₂, TaO at 1.6 Å", "on_the_relaxed_bare_face": "each element's outermost atom lies at a depth of 0.0 Å for O, 0.5 Å for Sr and 1.1 Å for Ta", "note": "The lattice lengths are the unstrained crystal's, and the bare levels the strained film's.", "hse06_gap_eV": 4.36, "r2scan_rvv10_gap_without_spin_orbit_coupling_eV": 3.43, "spin_orbit_coupling_included": true, "bare_ionisation_energy_eV": 7.6, "bare_electron_affinity_eV": 3.24}, "fit": "4 cells of Sr₂Ta₂O₇(010) on 5 of BaMg₂Sb₂(0001), with [100] along [1-100], in 98.8 Å² and 251 atoms; the film is strained by +4.9% and +4.6% in the plane and −2.9% along its normal", "values": {"valence_offset_eV": -4.37, "conduction_offset_eV": -1.17, "work_of_separation_J_per_m2": 0.94, "shortest_distance_across_A": 2.03, "interface_dipole_eV": -0.94, "alignment": "a broken gap (type III), with the lower conduction edge in Sr₂Ta₂O₇ and the higher valence edge in BaMg₂Sb₂"}, "standard_errors": {"valence_offset_eV": 0.2, "conduction_offset_eV": 0.2, "interface_dipole_eV": 0.2}, "definitions": {"valence_offset_eV": "The film's valence edge less the substrate's.", "conduction_offset_eV": "The film's conduction edge less the substrate's.", "work_of_separation_J_per_m2": "The energy to part the interface into two relaxed slabs, with the film still strained.", "shortest_distance_across_A": "The shortest distance between an atom of the substrate and one of the film.", "interface_dipole_eV": "How far joining raises the film's levels against the substrate's, from where a common vacuum level puts them.", "standard_errors": "Rough allowances for tied endings, a field in a slab, charge in r²SCAN's bands or a semimetal's gap on the k-mesh. They aren't statistical, and leave out the method's own error."}, "search": ["the learned potential PET-MAD, with D3's dispersion, relaxed 32 placings, and has a work of separation of 1.05 J/m² for this one", "BaMg₂Sb₂ ends, before relaxing and in one cell of its face, in Mg, Sb at 0.9 Å", "Sr₂Ta₂O₇ ends, before relaxing and in one cell of its face, in SrO₂, TaO at 1.6 Å"], "other_endings": [], "bonding": "shortest distance across 2.03 Å (O–Mg, the film's atom first); contacts within 1.17 times their covalent radii and 0.7 Å of both atoms' shortest: O–Mg 6.1 per nm² at 2.03–2.29 Å, Sr–Sb 4.0 per nm² at 3.33–3.39 Å", "structure": {"cell_A": [[0.0, 8.272, 0.0], [-11.94, -4.136, 0.0], [0.0, 0.0, 61.44]], "symbols": "Mg Sb Ba Sb Mg Mg Sb Ba Sb Mg Mg Sb Ba Sb Mg Mg Sb Ba Sb Mg Mg Sb Ba Sb Mg Mg Sb Ba Sb Mg Mg Sb Ba Sb Mg Mg Sb Ba Sb Mg Mg Sb Ba Sb Mg Mg Sb Ba Sb Mg Mg Sb Ba Sb Mg Mg Sb Ba Sb Mg Mg Sb Ba Sb Mg Mg Sb Ba Sb Mg Mg Sb Ba Sb Mg Sr O O Ta O O O Ta Sr O O O O Sr Ta O O O Ta O O Sr Sr O O Ta O O O Ta Sr O O O O Sr Ta O O O Ta O O Sr Sr O O Ta O O O Ta Sr O O O O Sr Ta O O O Ta O O Sr Sr O O Ta O O O Ta Sr O O O O Sr Ta O O O Ta O O Sr Sr O O Ta O O O Ta Sr O O O O Sr Ta O O O Ta O O Sr Sr O O Ta O O O Ta Sr O O O O Sr Ta O O O Ta O O Sr Sr O O Ta O O O Ta Sr O O O O Sr Ta O O O Ta O O Sr Sr O O Ta O O O Ta Sr O O O O Sr Ta O O O Ta O O Sr", "substrate_atoms": 75, "positions_from_the_learned_potential_A": [[-7.17, 1.38, 6.56], [-9.55, 2.76, 7.09], [-9.55, 0.0, 9.4], [-7.16, 1.38, 11.58], [-9.55, 2.76, 12.46], [-7.16, 1.38, 14.48], [-9.55, 2.76, 15.35], [-9.55, -0.0, 17.54], [-7.16, 1.38, 19.73], [-9.55, 2.76, 20.61], [-7.16, 1.38, 22.63], [-9.55, 2.76, 23.5], [-9.55, 0.0, 25.82], [-7.03, 1.38, 27.95], [-9.47, 2.74, 28.71], [-2.39, 1.38, 6.56], [-4.78, 2.76, 7.09], [-4.77, 0.0, 9.4], [-2.39, 1.38, 11.58], [-4.78, 2.76, 12.46], [-2.39, 1.38, 14.48], [-4.78, 2.76, 15.35], [-4.78, -0.0, 17.54], [-2.39, 1.38, 19.73], [-4.78, 2.76, 20.61], [-2.39, 1.38, 22.63], [-4.78, 2.76, 23.5], [-4.8, -0.02, 25.71], [-2.39, 1.32, 27.63], [-4.43, 2.9, 28.63], [-4.78, 5.52, 6.56], [-7.17, -1.38, 7.09], [-7.16, 4.14, 9.4], [-4.78, 5.51, 11.58], [-7.16, -1.38, 12.46], [-4.78, 5.51, 14.48], [-7.16, -1.38, 15.35], [-7.16, 4.14, 17.54], [-4.78, 5.51, 19.73], [-7.16, -1.38, 20.61], [-4.78, 5.51, 22.63], [-7.16, -1.38, 23.5], [-7.18, 4.14, 25.82], [-4.75, 5.56, 27.88], [-7.24, -1.39, 28.7], [-9.56, -2.76, 6.56], [-0.0, 2.76, 7.09], [-11.94, -4.13, 9.4], [-9.55, -2.76, 11.58], [0.0, 2.76, 12.46], [-9.55, -2.76, 14.48], [0.0, 2.76, 15.35], [0.0, 0.0, 17.54], [-9.55, -2.76, 19.73], [0.0, 2.76, 20.61], [-9.55, -2.76, 22.63], [0.0, 2.76, 23.5], [-11.92, 4.12, 25.71], [-9.68, -2.75, 27.94], [-0.36, 2.91, 28.63], [-0.0, 5.52, 6.56], [-2.39, 6.89, 7.09], [-2.39, 4.14, 9.4], [0.0, 5.51, 11.58], [-2.39, 6.89, 12.46], [0.0, 5.51, 14.48], [-2.39, 6.89, 15.35], [-2.39, 4.14, 17.54], [0.0, 5.51, 19.73], [-2.39, 6.89, 20.61], [0.0, 5.51, 22.63], [-2.39, 6.89, 23.5], [-2.39, 4.19, 25.7], [-0.03, 5.57, 27.89], [-2.39, 7.09, 28.98], [-1.73, 7.26, 54.3], [-3.39, 1.06, 54.7], [-6.38, 1.02, 54.88], [-4.92, 1.1, 53.75], [-5.14, -1.07, 53.41], [-3.98, 0.98, 51.92], [-7.0, 0.95, 52.13], [-2.36, 1.08, 50.82], [-5.27, -0.98, 50.83], [-2.42, 7.15, 50.63], [-3.92, 0.94, 49.37], [-6.9, 0.95, 49.36], [-5.4, 3.01, 48.1], [-2.4, 3.1, 47.94], [-5.4, 1.01, 47.9], [-3.9, 0.94, 46.71], [-0.93, 0.97, 46.71], [-2.42, 3.02, 45.39], [-2.42, 1.07, 45.12], [-3.8, 1.0, 43.88], [-1.03, 0.96, 43.88], [-5.4, 3.07, 43.79], [-2.41, 0.96, 41.72], [-4.01, -1.12, 41.64], [-6.78, -1.08, 41.64], [-5.4, -1.19, 40.4], [-5.4, 1.0, 40.13], [-3.92, 3.07, 38.81], [-6.88, 3.03, 38.81], [-2.41, 7.26, 37.63], [-5.39, 0.98, 37.57], [-2.42, 0.95, 37.43], [-3.92, -1.13, 36.17], [-6.9, -1.12, 36.16], [-5.41, 0.93, 34.82], [-2.39, 1.16, 34.83], [-5.39, -1.02, 34.73], [-3.88, -1.19, 33.49], [-0.94, 7.07, 33.49], [-2.41, 1.03, 32.32], [-2.4, 7.42, 32.0], [-3.87, 2.94, 30.66], [-0.93, 2.94, 30.66], [-5.64, 0.96, 31.05], [-7.7, 3.13, 54.3], [-9.36, -3.07, 54.7], [-0.41, 1.02, 54.88], [-10.89, -3.03, 53.75], [-11.11, 3.07, 53.41], [-9.95, -3.16, 51.92], [-1.03, 0.95, 52.13], [-8.33, 5.21, 50.82], [-11.24, 3.16, 50.83], [-8.39, 3.01, 50.63], [-9.89, -3.2, 49.37], [-0.93, 0.95, 49.36], [-11.37, -1.13, 48.1], [-8.37, -1.03, 47.94], [-11.37, -3.13, 47.9], [-9.87, -3.2, 46.71], [-6.9, 5.1, 46.71], [-8.39, -1.12, 45.39], [-8.38, 5.21, 45.12], [-9.77, -3.14, 43.88], [-7.0, 5.1, 43.88], [-11.37, -1.07, 43.79], [-8.38, 5.09, 41.72], [-9.98, 3.02, 41.64], [-0.81, 7.19, 41.64], [-11.37, 2.94, 40.4], [-11.37, -3.14, 40.13], [-9.89, -1.06, 38.81], [-0.91, 3.03, 38.81], [-8.38, 3.13, 37.63], [-11.36, -3.15, 37.57], [-8.39, 5.08, 37.43], [-9.89, 3.0, 36.17], [-0.93, 7.15, 36.16], [-11.37, -3.21, 34.82], [-8.35, 5.25, 34.79], [-11.36, 3.11, 34.73], [-9.94, 2.91, 33.48], [-6.99, 3.11, 33.6], [-8.64, 5.1, 32.21], [-8.3, 3.19, 31.95], [-9.93, -0.87, 30.93], [-7.02, -1.24, 30.72], [-11.09, -3.18, 31.02], [-1.73, 3.13, 54.3], [-3.39, 5.2, 54.7], [-6.38, 5.16, 54.88], [-4.92, 5.24, 53.75], [-5.14, 3.07, 53.41], [-3.98, 5.12, 51.92], [-7.0, 5.09, 52.13], [-2.36, 5.21, 50.82], [-5.27, 3.16, 50.83], [-2.42, 3.01, 50.63], [-3.92, 5.07, 49.37], [-6.9, 5.08, 49.36], [-5.4, -1.13, 48.1], [-2.4, 7.24, 47.94], [-5.4, 5.14, 47.9], [-3.9, 5.07, 46.71], [-0.93, 5.1, 46.71], [-2.42, 7.15, 45.39], [-2.42, 5.21, 45.12], [-3.8, 5.14, 43.88], [-1.03, 5.1, 43.88], [-5.4, -1.07, 43.79], [-2.41, 5.09, 41.72], [-4.01, 3.02, 41.64], [-6.78, 3.06, 41.64], [-5.4, 2.94, 40.4], [-5.4, 5.13, 40.13], [-3.92, -1.06, 38.81], [-6.88, -1.1, 38.81], [-2.41, 3.13, 37.63], [-5.39, 5.12, 37.57], [-2.42, 5.08, 37.43], [-3.92, 3.0, 36.17], [-6.9, 3.01, 36.16], [-5.39, 5.07, 34.91], [-2.39, 5.21, 34.73], [-5.39, 3.14, 34.73], [-3.95, 3.09, 33.46], [-0.88, 3.08, 33.46], [-2.41, 5.03, 32.05], [-2.4, 3.1, 31.81], [-3.77, -0.93, 30.74], [-1.03, 7.35, 30.74], [-5.2, 5.24, 31.2], [-7.7, -1.01, 54.3], [-9.36, 1.06, 54.7], [-0.41, 5.16, 54.88], [-10.89, 1.1, 53.75], [-11.11, -1.07, 53.41], [-9.95, 0.98, 51.92], [-1.03, 5.09, 52.13], [-8.33, 1.08, 50.82], [-11.24, -0.98, 50.83], [-8.39, -1.12, 50.63], [-9.89, 0.94, 49.37], [-0.93, 5.08, 49.36], [-11.37, 3.01, 48.1], [-8.37, 3.1, 47.94], [-11.37, 1.01, 47.9], [-9.87, 0.94, 46.71], [-6.9, 0.97, 46.71], [-8.39, 3.02, 45.39], [-8.38, 1.07, 45.12], [-9.77, 1.0, 43.88], [-7.0, 0.96, 43.88], [-11.37, 3.07, 43.79], [-8.38, 0.96, 41.72], [-9.98, -1.12, 41.64], [-0.81, 3.06, 41.64], [-11.37, -1.19, 40.4], [-11.37, 1.0, 40.13], [-9.89, 3.07, 38.81], [-0.91, 7.17, 38.81], [-8.38, -1.01, 37.63], [-11.36, 0.98, 37.57], [-8.39, 0.95, 37.43], [-9.89, -1.13, 36.17], [-0.93, 3.01, 36.16], [-11.39, 0.93, 34.91], [-8.39, 1.12, 34.78], [-11.36, -1.0, 34.72], [-9.78, -1.02, 33.6], [-6.83, -1.24, 33.47], [-8.11, 0.96, 32.2], [-8.44, -0.95, 31.95], [-9.72, 2.89, 30.72], [-6.81, 3.28, 30.93], [-11.52, 1.11, 31.2]], "relaxed_positions_A": [[-7.17, 1.38, 6.56], [-9.55, 2.76, 7.09], [-9.55, 0.0, 9.4], [-7.16, 1.38, 11.58], [-9.55, 2.76, 12.46], [-7.16, 1.38, 14.48], [-9.55, 2.76, 15.35], [-9.55, 0.0, 17.54], [-7.16, 1.38, 19.73], [-9.55, 2.76, 20.61], [-7.16, 1.38, 22.63], [-9.55, 2.76, 23.5], [-9.54, 0.0, 25.75], [-7.02, 1.4, 27.98], [-9.45, 2.75, 28.72], [-2.39, 1.38, 6.56], [-4.78, 2.76, 7.09], [-4.77, 0.0, 9.4], [-2.39, 1.38, 11.58], [-4.78, 2.76, 12.46], [-2.39, 1.38, 14.48], [-4.78, 2.76, 15.35], [-4.78, 0.0, 17.54], [-2.39, 1.38, 19.73], [-4.78, 2.76, 20.61], [-2.39, 1.38, 22.63], [-4.78, 2.76, 23.5], [-4.79, -0.01, 25.68], [-2.39, 1.32, 27.68], [-4.45, 2.9, 28.63], [-4.78, 5.52, 6.56], [-7.17, -1.38, 7.09], [-7.16, 4.14, 9.4], [-4.78, 5.51, 11.58], [-7.16, -1.38, 12.46], [-4.78, 5.51, 14.48], [-7.16, -1.38, 15.35], [-7.16, 4.14, 17.54], [-4.78, 5.51, 19.73], [-7.16, -1.38, 20.61], [-4.78, 5.51, 22.63], [-7.16, -1.38, 23.5], [-7.18, 4.14, 25.75], [-4.77, 5.57, 27.9], [-7.27, -1.38, 28.72], [-9.56, -2.76, 6.56], [-0.0, 2.76, 7.09], [-11.94, -4.13, 9.4], [-9.55, -2.76, 11.58], [0.0, 2.76, 12.46], [-9.55, -2.76, 14.48], [0.0, 2.76, 15.35], [0.0, 0.0, 17.54], [-9.55, -2.76, 19.73], [0.0, 2.76, 20.61], [-9.55, -2.76, 22.63], [0.0, 2.76, 23.5], [-11.93, 4.13, 25.68], [-9.69, -2.74, 27.98], [-0.33, 2.91, 28.63], [-0.0, 5.52, 6.56], [-2.39, 6.89, 7.09], [-2.39, 4.14, 9.4], [0.0, 5.51, 11.58], [-2.39, 6.89, 12.46], [0.0, 5.51, 14.48], [-2.39, 6.89, 15.35], [-2.39, 4.14, 17.54], [0.0, 5.51, 19.73], [-2.39, 6.89, 20.61], [0.0, 5.51, 22.63], [-2.39, 6.89, 23.5], [-2.39, 4.18, 25.66], [-0.01, 5.57, 27.9], [-2.39, 7.07, 28.97], [-1.72, 7.26, 54.35], [-3.39, 1.05, 54.74], [-6.37, 1.01, 54.92], [-4.92, 1.09, 53.79], [-5.13, -1.08, 53.45], [-3.97, 0.97, 51.96], [-7.0, 0.94, 52.17], [-2.35, 1.07, 50.86], [-5.26, -0.99, 50.87], [-2.41, 7.14, 50.67], [-3.92, 0.93, 49.41], [-6.89, 0.94, 49.4], [-5.4, 3.0, 48.14], [-2.4, 3.1, 47.99], [-5.39, 1.0, 47.94], [-3.89, 0.93, 46.75], [-0.92, 0.96, 46.75], [-2.41, 3.01, 45.44], [-2.41, 1.07, 45.16], [-3.79, 0.99, 43.92], [-1.03, 0.96, 43.92], [-5.39, 3.06, 43.83], [-2.4, 0.95, 41.76], [-4.01, -1.13, 41.68], [-6.77, -1.09, 41.68], [-5.39, -1.2, 40.44], [-5.39, 0.99, 40.17], [-3.91, 3.06, 38.85], [-6.87, 3.02, 38.85], [-2.41, 7.26, 37.67], [-5.39, 0.97, 37.61], [-2.41, 0.94, 37.47], [-3.92, -1.14, 36.21], [-6.89, -1.13, 36.2], [-5.4, 0.92, 34.87], [-2.39, 1.15, 34.84], [-5.39, -1.04, 34.75], [-3.87, -1.18, 33.55], [-0.93, 7.08, 33.54], [-2.4, 1.03, 32.34], [-2.4, 7.41, 32.02], [-3.86, 2.95, 30.68], [-0.94, 2.96, 30.68], [-5.64, 0.95, 31.03], [-7.69, 3.12, 54.35], [-9.36, -3.08, 54.74], [-0.4, 1.01, 54.92], [-10.89, -3.04, 53.79], [-11.1, 3.06, 53.45], [-9.94, -3.16, 51.96], [-1.03, 0.94, 52.17], [-8.32, 5.21, 50.86], [-11.23, 3.15, 50.87], [-8.38, 3.0, 50.67], [-9.89, -3.21, 49.41], [-0.92, 0.94, 49.4], [-11.37, -1.14, 48.14], [-8.37, -1.04, 47.99], [-11.36, -3.14, 47.94], [-9.86, -3.21, 46.75], [-6.89, 5.1, 46.75], [-8.38, -1.13, 45.44], [-8.38, 5.2, 45.16], [-9.76, -3.14, 43.92], [-7.0, 5.09, 43.92], [-11.36, -1.08, 43.83], [-8.37, 5.08, 41.76], [-9.98, 3.01, 41.68], [-0.8, 7.18, 41.68], [-11.36, 2.93, 40.44], [-11.36, -3.15, 40.17], [-9.88, -1.07, 38.85], [-0.9, 3.02, 38.85], [-8.38, 3.12, 37.67], [-11.36, -3.16, 37.61], [-8.38, 5.07, 37.47], [-9.89, 3.0, 36.21], [-0.92, 7.14, 36.2], [-11.36, -3.21, 34.87], [-8.35, 5.23, 34.8], [-11.36, 3.1, 34.75], [-9.91, 2.91, 33.52], [-6.98, 3.09, 33.64], [-8.62, 5.09, 32.24], [-8.31, 3.17, 31.97], [-9.94, -0.89, 30.98], [-7.03, -1.25, 30.73], [-11.09, -3.19, 31.02], [-1.72, 3.12, 54.35], [-3.39, 5.19, 54.74], [-6.37, 5.15, 54.92], [-4.92, 5.23, 53.79], [-5.13, 3.06, 53.45], [-3.97, 5.11, 51.96], [-7.0, 5.08, 52.17], [-2.35, 5.21, 50.86], [-5.26, 3.15, 50.87], [-2.41, 3.0, 50.67], [-3.92, 5.06, 49.41], [-6.89, 5.07, 49.4], [-5.4, -1.14, 48.14], [-2.4, 7.23, 47.99], [-5.39, 5.14, 47.94], [-3.89, 5.06, 46.75], [-0.92, 5.1, 46.75], [-2.41, 7.14, 45.44], [-2.41, 5.2, 45.16], [-3.79, 5.13, 43.92], [-1.03, 5.09, 43.92], [-5.39, -1.08, 43.83], [-2.4, 5.08, 41.76], [-4.01, 3.01, 41.68], [-6.77, 3.05, 41.68], [-5.39, 2.93, 40.44], [-5.39, 5.12, 40.17], [-3.91, -1.07, 38.85], [-6.87, -1.11, 38.85], [-2.41, 3.12, 37.67], [-5.39, 5.11, 37.61], [-2.41, 5.07, 37.47], [-3.92, 3.0, 36.21], [-6.89, 3.0, 36.2], [-5.38, 5.07, 34.95], [-2.39, 5.18, 34.73], [-5.39, 3.12, 34.75], [-3.93, 3.07, 33.51], [-0.88, 3.07, 33.5], [-2.41, 5.03, 32.1], [-2.4, 3.09, 31.82], [-3.77, -0.95, 30.78], [-1.03, 7.32, 30.78], [-5.2, 5.22, 31.19], [-7.69, -1.02, 54.35], [-9.36, 1.05, 54.74], [-0.4, 5.15, 54.92], [-10.89, 1.09, 53.79], [-11.1, -1.08, 53.45], [-9.94, 0.97, 51.96], [-1.03, 5.08, 52.17], [-8.32, 1.07, 50.86], [-11.23, -0.99, 50.87], [-8.38, -1.13, 50.67], [-9.89, 0.93, 49.41], [-0.92, 5.07, 49.4], [-11.37, 3.0, 48.14], [-8.37, 3.1, 47.99], [-11.36, 1.0, 47.94], [-9.86, 0.93, 46.75], [-6.89, 0.96, 46.75], [-8.38, 3.01, 45.44], [-8.38, 1.07, 45.16], [-9.76, 0.99, 43.92], [-7.0, 0.96, 43.92], [-11.36, 3.06, 43.83], [-8.37, 0.95, 41.76], [-9.98, -1.13, 41.68], [-0.8, 3.05, 41.68], [-11.36, -1.2, 40.44], [-11.36, 0.99, 40.17], [-9.88, 3.06, 38.85], [-0.9, 7.16, 38.85], [-8.38, -1.02, 37.67], [-11.36, 0.97, 37.61], [-8.38, 0.94, 37.47], [-9.89, -1.14, 36.21], [-0.92, 3.0, 36.2], [-11.38, 0.93, 34.95], [-8.38, 1.09, 34.8], [-11.35, -1.01, 34.74], [-9.77, -1.04, 33.64], [-6.84, -1.23, 33.52], [-8.12, 0.95, 32.24], [-8.43, -0.97, 31.97], [-9.71, 2.89, 30.74], [-6.8, 3.26, 30.97], [-11.52, 1.09, 31.19]], "largest_force_eV_per_A": 0.034}, "notes_on_the_results": {"warnings": ["In the slab of Sr₂Ta₂O₇, the elements' potentials have shifted from the bulk's by amounts that differ by 0.43 eV, and their mean places its edges.", "In r²SCAN's narrower gaps the two crystals' bands overlap, so charge that passes between them may make the offsets too small."]}, "run_times": ["structure search with the learned potential PET-MAD and D3 (251 atoms): 643 s on 16 vCPUs (AMD EPYC).", "r²SCAN+rVV10 potentials and edges of a bulk crystal in our DFT code, 2 runs (5 to 22 atoms): 6 to 7 s each on 16 vCPUs (AMD EPYC).", "HSE06 band edges of a bulk crystal in our DFT code (5 atoms): 8 s on 16 vCPUs (AMD EPYC).", "HSE06 band edges of a bulk crystal in our DFT code (22 atoms): 16 s on 60 vCPUs (Intel Xeon).", "r²SCAN+rVV10 relaxation of a slab in our DFT code, 3 runs (75 to 251 atoms): 49 to 1,277 s each on 16 vCPUs (Intel Xeon).", "r²SCAN+rVV10 single point of a slab in our DFT code, 3 runs (75 to 251 atoms): 117 to 809 s each on 16 vCPUs (Intel Xeon)."]}